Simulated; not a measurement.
{"property": "local vibrational modes of a defect", "host": "zinc-blende ZnTe", "formula": "ZnTe", "defect": "a vacancy of Zn paired with an interstitial H", "symbol": "v_Zn–H_i", "charge": "-1", "space_group_of_the_host": "F-43m", "series": ["Local modes of an interstitial H paired with another defect, in zinc-blende ZnTe", "Local modes of v_Zn–H_i in zinc-blende ZnTe, by charge", "Local modes of v_Zn–H_i(-1) across hosts"], "method": "Every value is calculated by DFT, and not measured, in the plane-wave PAW program VASP 6.6.1, and is in the meta-GGA r²SCAN unless it's under another method's name. The cell has 64 sites, on the lattice of r²SCAN in our DFT code, with a shifted 2×2×2 k-mesh, a cutoff of 500 eV and the PAW files H_GW, Te_GW and Zn_GW. Its charge has a uniform background, and its forces no correction for that. Each run began with a rough one in PBEsol, from neutral atoms, whose mismatch in charge can set off a BRMIX warning there. The form and spin that it starts from were the lowest at this charge in HSE06, in a search of many sites, shapes and spins in our DFT code, on an earlier build, in which this charge is stable for some Fermi levels. That leaves out states whose carrier spreads into the host's bands. Such a search misses a lower form in about 4% of cases. r²SCAN relaxed that start, and moved the light atom (H#1) by ±0.02 Å along three axes. The other force constants began as the perfect supercell's in r²SCAN, with guessed springs for new bonds. Those that a local mode needs were then calculated, by further moves along it, until at least 95% of it lay along calculated moves. That analysis is by our own code. To compare methods, r²SCAN, the screened hybrid HSE06 and the GGAs PBEsol and RPBE were each set to relax the defect in a cell of 64 sites with one k-point, and to move it there along the highest of those modes, up to three (only the highest of a degenerate set), allowing for a small change in their shape. All keep that one lattice. Each method's own would change its values. A stretch's anharmonic levels solve Schrödinger's equation on r²SCAN's curve along that mode alone. That leaves out its coupling to bends, rotation and the neighbours' own motion, which matters most for H between two atoms or in a strong hydrogen bond. There is no dispersion term, spin–orbit coupling, temperature or zero-point expansion of the lattice.", "lab_check": "For modes of H, r²SCAN passed a check against 43 measured lines, mostly stretches, in Si, Ge, III–V and II–VI compounds and oxides. Taking the anharmonic fundamental where one is given, it was 3.3% off on average and 12% at worst, and its changes between defects in one host were 15% off, with the right sign in all 61 that were over 3%. Ten of those stretches have only a harmonic value, which was 5% too high on average. With the same anharmonic shifts, HSE06 was about 4% off (mostly too high), PBEsol 6% (mostly too low) and RPBE 3%. Over both H and heavier atoms, 45 isotope shifts were 4.6% off. Most of the measured lines were read in abstracts, reviews and tables, and no mode in a gap of the host's bands was among them.", "known_error": "No larger cell was tried in this host. In silicon, a cell of this size with this k-mesh mostly gave wavenumbers up to 3% lower than one of 216 sites, and another structure for H beside Pt or Ag. Harder PAW files at 950 eV changed 115 defects' modes by 0.5% on average and 7% at most. Moving every atom changed three defects' by at most 0.2%. A mode near a band's edge can count as local in one cell and not in another, and one can be missed if it's weakly localised, above all in a gap, or if it lies mostly on a displaced neighbour. Under 1,000 cm⁻¹ HSE06's values, which come from its forces, are now and then rough. ", "definitions": "A local mode here lies outside the perfect crystal's phonon bands (over 1% above their top, or in a gap and 2.5% clear of them), and has at least 30% of its kinetic energy on the light atoms and their neighbours. The defect's other atoms may have modes of their own, which are given apart, and only where they were calculated and lie over 2% above the bands. The point group is that of the atoms within about 3 Å of the defect, to 0.05 Å. Modes that it makes degenerate are given as one, at their mean, since the cell's shape and its k-points can split them, and can lower the point group too. Wavenumbers are harmonic unless they're called anharmonic, and are for each element's commonest isotope. Whether a mode shows in infrared absorption or Raman scattering isn't calculated. A light atom's force constants and own wavenumbers are with every other atom held, along its three principal axes, and aren't lines of a spectrum. Its quartiles are those of the wavenumbers among which its kinetic energy along that axis is shared once all atoms move. Inside the host's bands these are rough, since they rest mostly on the perfect crystal's force constants, and are no sharp lines. A small v is a vacancy.", "structure_in_r²SCAN": {"shape": "One H lies between the sites, with 1 Te at 1.67 Å. A 4-fold site of Zn is empty, 1.21 Å from the H.", "point_group": "C3v", "atoms_Å": {"H#1": "0.000 0.000 0.000", "Te#2": "-0.964 -0.968 0.961"}, "largest_force_left_eV/Å": 0.005}, "electrons_in_r²SCAN": {"net_spin_μB": 0, "least_gap_within_one_spin_at_the_k_point_eV": 2.3, "energies_of_other_net_spins_above_it_unrelaxed_with_64_sites_and_one_k_point_eV": {"2 μB": 2.35}}, "top_of_the_host's_phonon_bands_in_r²SCAN": "204 cm⁻¹, from the force constants of a perfect cell of 216 sites. Those lack the long-range field of the longest longitudinal optical waves, which may lie higher, or in a gap. Without that field a gap among the optical bands can also close, and a mode in it then isn't listed.", "local_modes": [{"r²SCAN_wavenumber_cm⁻¹": 2013, "degeneracy": 1, "lies": "889% above the host's phonon bands", "motion": "It mainly stretches Te#2–H#1.", "shares_of_its_kinetic_energy": {"H#1": 0.99}, "moves_for_a_longest_of_1": {"H#1": "0.58 0.58 -0.58"}, "changes_of_bonds_with_those_moves": {"H#1–Te#2": 1.01}, "direction_of_H#1's_move": "0° from a ⟨111⟩ direction", "isotopes_in_r²SCAN": [{"change": "D in place of H at H#1", "wavenumber_cm⁻¹": 1429, "shift_cm⁻¹": -583.6, "ratio_of_H's_to_D's": 1.408}], "anharmonic_in_r²SCAN": {"fundamental_cm⁻¹": 1905, "change_from_the_harmonic_%": -5.3, "first_overtone_cm⁻¹": 3697, "fundamental_with_D_cm⁻¹": 1376, "ratio_of_H's_to_D's": 1.385, "change_in_Te#2–H#1_in_Å_and_energy_in_eV": ["-0.329 1.430", "-0.165 0.268", "0.000 0.000", "0.165 0.153", "0.329 0.466", "0.494 0.796", "0.659 1.072"]}, "by_method_with_64_sites_and_one_k_point_cm⁻¹": {"r²SCAN": 2011, "HSE06": 2027, "PBEsol": 1834, "RPBE": 1896}, "methods'_range_as_%_of_their_mean": 10.0}, {"r²SCAN_wavenumber_cm⁻¹": 386, "degeneracy": 2, "split_in_this_cell_into_cm⁻¹": [387, 386], "lies": "90% above the host's phonon bands", "motion": "H#1 moves across its bond to Te#2: a bend, or wag.", "shares_of_its_kinetic_energy": {"H#1": 0.96}, "isotopes_in_r²SCAN": [{"change": "D in place of H at H#1", "wavenumber_cm⁻¹": 280, "shift_cm⁻¹": -106.8, "ratio_of_H's_to_D's": 1.382}], "by_method_with_64_sites_and_one_k_point_cm⁻¹": {"r²SCAN": 403, "HSE06": 402, "PBEsol": 401, "RPBE": 389}, "methods'_range_as_%_of_their_mean": 3.4}], "light_atoms_in_r²SCAN": [{"atom": "H#1", "neighbours_Å": {"Te#2": 1.67}, "principal_axes": [{"axis": "-0.58 -0.58 0.58", "force_constant_eV/Å²": 14.9, "own_wavenumber_cm⁻¹": 2005, "quartiles_cm⁻¹": [2010, 2010, 2010]}, {"axis": "-0.53 0.80 0.28", "force_constant_eV/Å²": 0.54, "own_wavenumber_cm⁻¹": 380, "quartiles_cm⁻¹": [390, 390, 390]}, {"axis": "-0.62 -0.14 -0.77", "force_constant_eV/Å²": 0.53, "own_wavenumber_cm⁻¹": 379, "quartiles_cm⁻¹": [390, 390, 390]}], "harmonic_zero_point_energy_saved_by_D_meV": 50}], "bonds_by_method_with_64_sites_and_one_k_point_Å": {"H#1–Te#2": {"r²SCAN": 1.67, "HSE06": 1.669, "PBEsol": 1.702, "RPBE": 1.69}}, "host_crystal": {"primitive_cell_Å": ["3.0570 -3.0570 0.0000", "-3.0570 0.0000 -3.0570", "3.0570 3.0570 0.0000"], "supercell_matrices": {"64 sites": [[-2, -4, -2], [-2, 0, 2], [-2, 0, -2]]}}, "run_times": ["r²SCAN relaxation, force constants and local modes, in VASP, in the small cell, on a 2×2×2 k-mesh (64 atoms): 4,902 s on 32 vCPUs (Intel Xeon).", "r²SCAN relaxation and displacements, in VASP, in the small cell (64 atoms): 1,235 s on 16 vCPUs (Intel Xeon).", "HSE06 relaxation and displacements, in VASP, in the small cell (64 atoms): 2,542 s on 32 vCPUs (AMD EPYC).", "PBEsol relaxation and displacements, in VASP, in the small cell (64 atoms): 1,111 s on 16 vCPUs (AMD EPYC).", "RPBE relaxation and displacements, in VASP, in the small cell (64 atoms): 793 s on 16 vCPUs (Intel Xeon).", "r²SCAN single point at another spin, in VASP, in the small cell (64 atoms): 161 s on 32 vCPUs (AMD EPYC)."]}